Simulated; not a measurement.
{"series": "Selective deposition: Ir(acac)₃ [tris(acetylacetonato)iridium] on a layer of SiMe₃(NMe₂) [(dimethylamino)trimethylsilane] on each surface", "what_changes": "the surface", "about": "These values are gathered from the members' own records, and the series may have further members that aren't given here. A pair of members is compared in the methods that have both. The methods disagree on it if two put it in opposite orders, each by more than any stated margin, and it's otherwise too close to tell if one is within that margin. Signs are counted likewise. A percentage is null where the mean size is within the margin. Agreement between methods doesn't show that they're right.", "quantities": [{"quantity": "the whole precursor's adsorption energy on the full layer, in eV", "methods_and_checks": ["Plane-wave PAW DFT on slabs in the DFT code. Learned potentials proposed the structures, r²SCAN+rVV10 converged them, and any other method is a single point on those. Energies have no zero-point terms. Each member has the fastest of its searched reactions, by transition-state theory at 250 °C and 10 Pa, so the sort can change along the series. A product can fall back until its by-product leaves, or until a further step uses it up, which is assumed to take a second. An H atom that splits off an arriving molecule on a metal is assumed not to return. The layer is one packing in a small periodic cell, on an ideal slab, and a missing molecule repeats in every cell. A real layer has a range of gaps, and boundaries and dirt, and can spread aside to make room. A co-reactant can also change it, as by hydrolysing a silane's remaining ligands. So these numbers don't say whether a real film grows. No barrier in a layer has been checked against a measurement. Forty cases on layers were searched again, from another seed and with twice the effort. In r²SCAN+rVV10, 76 bound states moved by 0.06 eV on average (5% of the binding), and three were lower by 0.2 to 0.9 eV. 126 reactions' tops moved by 0.15 eV (13% of their mean distance from the gas's level): 12 were lower by 0.2 to 1.3 eV, and 14 higher by 0.2 to 1.0. So the fastest rate at 250 °C moved over a hundredfold on 17 of 75 faces. Both searches share their potentials and their rules for sites, and can miss the same path. These are calculated steps on ideal slabs, and no forecast of whether or where a film grows, even where the methods agree. A rule that we built on such steps called 22 of 50 published cases of selective deposition rightly (44%), where always saying “no selectivity” gets 25."], "members": [{"member": "amorphous SiO₂ with 4.1 OH per nm²", "r²SCAN+rVV10": -0.85, "rev-vdW-DF2": -0.79, "optB88-vdW": -1.24, "HSE06-D3(BJ)": -0.97, "ωB97M-V": -1.01}, {"member": "bare Ru(0001)", "r²SCAN+rVV10": -0.83, "rev-vdW-DF2": -0.64, "optB88-vdW": -1.06}, {"member": "methylated amorphous SiO₂ (a model of SiOCH), with 2.8 Si–CH₃ and 1.4 OH per nm²", "r²SCAN+rVV10": -0.98, "rev-vdW-DF2": -0.89, "optB88-vdW": -1.43, "HSE06-D3(BJ)": -1.16, "ωB97M-V": -1.16}], "agreement": {"margin": 0.1, "all methods": {"on_each_member's_sign": {"agree": 3, "disagree": 0}, "on_each_pair's_order": {"agree": 1, "disagree": 0, "too_close_to_tell": 2}}, "rev-vdW-DF2 against r²SCAN+rVV10": {"on_each_member's_sign": {"agree": 3, "disagree": 0}, "on_each_pair's_order": {"agree": 1, "disagree": 0, "too_close_to_tell": 2}, "mean_difference": 0.113, "mean_absolute_difference_as_percent_of_the_mean_size": 12.8, "mean_absolute_difference_in_changes_between_members_as_percent_of_their_mean_size": 86.7}, "optB88-vdW against r²SCAN+rVV10": {"on_each_member's_sign": {"agree": 3, "disagree": 0}, "on_each_pair's_order": {"agree": 2, "disagree": 0, "too_close_to_tell": 1}, "mean_difference": -0.357, "mean_absolute_difference_as_percent_of_the_mean_size": 40.2, "mean_absolute_difference_in_changes_between_members_as_percent_of_their_mean_size": 146.7}, "HSE06-D3(BJ) against r²SCAN+rVV10": {"on_each_member's_sign": {"agree": 2, "disagree": 0}, "on_each_pair's_order": {"agree": 1, "disagree": 0}, "mean_difference": -0.15, "mean_absolute_difference_as_percent_of_the_mean_size": 16.4, "mean_absolute_difference_in_changes_between_members_as_percent_of_their_mean_size": 46.2}, "ωB97M-V against r²SCAN+rVV10": {"on_each_member's_sign": {"agree": 2, "disagree": 0}, "on_each_pair's_order": {"agree": 1, "disagree": 0}, "mean_difference": -0.17, "mean_absolute_difference_as_percent_of_the_mean_size": 18.6, "mean_absolute_difference_in_changes_between_members_as_percent_of_their_mean_size": 15.4}}}, {"quantity": "the energy of the fastest reaction's top on the full layer, from the reactants, in eV", "methods_and_checks": ["Plane-wave PAW DFT on slabs in the DFT code. Learned potentials proposed the structures, r²SCAN+rVV10 converged them, and any other method is a single point on those. Energies have no zero-point terms. Each member has the fastest of its searched reactions, by transition-state theory at 250 °C and 10 Pa, so the sort can change along the series. A product can fall back until its by-product leaves, or until a further step uses it up, which is assumed to take a second. An H atom that splits off an arriving molecule on a metal is assumed not to return. The layer is one packing in a small periodic cell, on an ideal slab, and a missing molecule repeats in every cell. A real layer has a range of gaps, and boundaries and dirt, and can spread aside to make room. A co-reactant can also change it, as by hydrolysing a silane's remaining ligands. So these numbers don't say whether a real film grows. No barrier in a layer has been checked against a measurement. Forty cases on layers were searched again, from another seed and with twice the effort. In r²SCAN+rVV10, 76 bound states moved by 0.06 eV on average (5% of the binding), and three were lower by 0.2 to 0.9 eV. 126 reactions' tops moved by 0.15 eV (13% of their mean distance from the gas's level): 12 were lower by 0.2 to 1.3 eV, and 14 higher by 0.2 to 1.0. So the fastest rate at 250 °C moved over a hundredfold on 17 of 75 faces. Both searches share their potentials and their rules for sites, and can miss the same path. These are calculated steps on ideal slabs, and no forecast of whether or where a film grows, even where the methods agree. A rule that we built on such steps called 22 of 50 published cases of selective deposition rightly (44%), where always saying “no selectivity” gets 25."], "members": [{"member": "amorphous SiO₂ with 4.1 OH per nm²", "note": "O–H* + Ir(acac)₃ → O–Ir(acac)₂* + Hacac. Its top is a constrained structure, and no saddle.", "r²SCAN+rVV10": 3.8, "rev-vdW-DF2": 4.22, "optB88-vdW": 3.54, "HSE06-D3(BJ)": 4.02, "ωB97M-V": 3.23}, {"member": "methylated amorphous SiO₂ (a model of SiOCH), with 2.8 Si–CH₃ and 1.4 OH per nm²", "note": "O–H* + Ir(acac)₃ → O–Ir(acac)₂* + Hacac.", "r²SCAN+rVV10": 1.46, "rev-vdW-DF2": 1.58, "optB88-vdW": 1.03, "HSE06-D3(BJ)": 1.32, "ωB97M-V": 1.25}], "agreement": {"margin": 0.1, "all methods": {"on_each_member's_sign": {"agree": 2, "disagree": 0}, "on_each_pair's_order": {"agree": 1, "disagree": 0}}, "rev-vdW-DF2 against r²SCAN+rVV10": {"on_each_member's_sign": {"agree": 2, "disagree": 0}, "on_each_pair's_order": {"agree": 1, "disagree": 0}, "mean_difference": 0.27, "mean_absolute_difference_as_percent_of_the_mean_size": 10.3, "mean_absolute_difference_in_changes_between_members_as_percent_of_their_mean_size": 12.8}, "optB88-vdW against r²SCAN+rVV10": {"on_each_member's_sign": {"agree": 2, "disagree": 0}, "on_each_pair's_order": {"agree": 1, "disagree": 0}, "mean_difference": -0.345, "mean_absolute_difference_as_percent_of_the_mean_size": 13.1, "mean_absolute_difference_in_changes_between_members_as_percent_of_their_mean_size": 7.3}, "HSE06-D3(BJ) against r²SCAN+rVV10": {"on_each_member's_sign": {"agree": 2, "disagree": 0}, "on_each_pair's_order": {"agree": 1, "disagree": 0}, "mean_difference": 0.04, "mean_absolute_difference_as_percent_of_the_mean_size": 6.8, "mean_absolute_difference_in_changes_between_members_as_percent_of_their_mean_size": 15.4}, "ωB97M-V against r²SCAN+rVV10": {"on_each_member's_sign": {"agree": 2, "disagree": 0}, "on_each_pair's_order": {"agree": 1, "disagree": 0}, "mean_difference": -0.39, "mean_absolute_difference_as_percent_of_the_mean_size": 14.8, "mean_absolute_difference_in_changes_between_members_as_percent_of_their_mean_size": 15.4}}}, {"quantity": "the whole precursor's adsorption energy on the layer with one molecule missing, in eV", "methods_and_checks": ["Plane-wave PAW DFT on slabs in the DFT code. Learned potentials proposed the structures, r²SCAN+rVV10 converged them, and any other method is a single point on those. Energies have no zero-point terms. Each member has the fastest of its searched reactions, by transition-state theory at 250 °C and 10 Pa, so the sort can change along the series. A product can fall back until its by-product leaves, or until a further step uses it up, which is assumed to take a second. An H atom that splits off an arriving molecule on a metal is assumed not to return. The layer is one packing in a small periodic cell, on an ideal slab, and a missing molecule repeats in every cell. A real layer has a range of gaps, and boundaries and dirt, and can spread aside to make room. A co-reactant can also change it, as by hydrolysing a silane's remaining ligands. So these numbers don't say whether a real film grows. No barrier in a layer has been checked against a measurement. Forty cases on layers were searched again, from another seed and with twice the effort. In r²SCAN+rVV10, 76 bound states moved by 0.06 eV on average (5% of the binding), and three were lower by 0.2 to 0.9 eV. 126 reactions' tops moved by 0.15 eV (13% of their mean distance from the gas's level): 12 were lower by 0.2 to 1.3 eV, and 14 higher by 0.2 to 1.0. So the fastest rate at 250 °C moved over a hundredfold on 17 of 75 faces. Both searches share their potentials and their rules for sites, and can miss the same path. These are calculated steps on ideal slabs, and no forecast of whether or where a film grows, even where the methods agree. A rule that we built on such steps called 22 of 50 published cases of selective deposition rightly (44%), where always saying “no selectivity” gets 25."], "members": [{"member": "amorphous SiO₂ with 4.1 OH per nm²", "r²SCAN+rVV10": -0.8, "rev-vdW-DF2": -0.69, "optB88-vdW": -1.14, "HSE06-D3(BJ)": -0.9, "ωB97M-V": -0.93}, {"member": "bare Ru(0001)", "r²SCAN+rVV10": -1.45, "rev-vdW-DF2": -0.81, "optB88-vdW": -1.04}], "agreement": {"margin": 0.1, "all methods": {"on_each_member's_sign": {"agree": 2, "disagree": 0}, "on_each_pair's_order": {"agree": 0, "disagree": 0, "too_close_to_tell": 1}}, "rev-vdW-DF2 against r²SCAN+rVV10": {"on_each_member's_sign": {"agree": 2, "disagree": 0}, "on_each_pair's_order": {"agree": 1, "disagree": 0}, "mean_difference": 0.375, "mean_absolute_difference_as_percent_of_the_mean_size": 33.3, "mean_absolute_difference_in_changes_between_members_as_percent_of_their_mean_size": 81.5}, "optB88-vdW against r²SCAN+rVV10": {"on_each_member's_sign": {"agree": 2, "disagree": 0}, "on_each_pair's_order": {"agree": 0, "disagree": 0, "too_close_to_tell": 1}, "mean_difference": 0.035, "mean_absolute_difference_as_percent_of_the_mean_size": 33.3, "mean_absolute_difference_in_changes_between_members_as_percent_of_their_mean_size": 115.4}}}, {"quantity": "the energy of the fastest reaction's top on the layer with one molecule missing, from the reactants, in eV", "methods_and_checks": ["Plane-wave PAW DFT on slabs in the DFT code. Learned potentials proposed the structures, r²SCAN+rVV10 converged them, and any other method is a single point on those. Energies have no zero-point terms. Each member has the fastest of its searched reactions, by transition-state theory at 250 °C and 10 Pa, so the sort can change along the series. A product can fall back until its by-product leaves, or until a further step uses it up, which is assumed to take a second. An H atom that splits off an arriving molecule on a metal is assumed not to return. The layer is one packing in a small periodic cell, on an ideal slab, and a missing molecule repeats in every cell. A real layer has a range of gaps, and boundaries and dirt, and can spread aside to make room. A co-reactant can also change it, as by hydrolysing a silane's remaining ligands. So these numbers don't say whether a real film grows. No barrier in a layer has been checked against a measurement. Forty cases on layers were searched again, from another seed and with twice the effort. In r²SCAN+rVV10, 76 bound states moved by 0.06 eV on average (5% of the binding), and three were lower by 0.2 to 0.9 eV. 126 reactions' tops moved by 0.15 eV (13% of their mean distance from the gas's level): 12 were lower by 0.2 to 1.3 eV, and 14 higher by 0.2 to 1.0. So the fastest rate at 250 °C moved over a hundredfold on 17 of 75 faces. Both searches share their potentials and their rules for sites, and can miss the same path. These are calculated steps on ideal slabs, and no forecast of whether or where a film grows, even where the methods agree. A rule that we built on such steps called 22 of 50 published cases of selective deposition rightly (44%), where always saying “no selectivity” gets 25."], "members": [{"member": "amorphous SiO₂ with 4.1 OH per nm²", "note": "O–H* + Ir(acac)₃ → O–Ir(acac)₂* + Hacac. Its top is a constrained structure, and no saddle.", "r²SCAN+rVV10": 1.13, "rev-vdW-DF2": 1.46, "optB88-vdW": 0.8, "HSE06-D3(BJ)": 1.3, "ωB97M-V": 0.79}, {"member": "bare Ru(0001)", "note": "Ir(acac)₃ → C₁₅H₂₀IrO₆* + H*, by C–H scission.", "r²SCAN+rVV10": -1.4, "rev-vdW-DF2": -0.76, "optB88-vdW": -0.95}], "agreement": {"margin": 0.1, "all methods": {"on_each_member's_sign": {"agree": 2, "disagree": 0}, "on_each_pair's_order": {"agree": 1, "disagree": 0}}, "rev-vdW-DF2 against r²SCAN+rVV10": {"on_each_member's_sign": {"agree": 2, "disagree": 0}, "on_each_pair's_order": {"agree": 1, "disagree": 0}, "mean_difference": 0.485, "mean_absolute_difference_as_percent_of_the_mean_size": 38.3, "mean_absolute_difference_in_changes_between_members_as_percent_of_their_mean_size": 12.3}, "optB88-vdW against r²SCAN+rVV10": {"on_each_member's_sign": {"agree": 2, "disagree": 0}, "on_each_pair's_order": {"agree": 1, "disagree": 0}, "mean_difference": 0.06, "mean_absolute_difference_as_percent_of_the_mean_size": 30.8, "mean_absolute_difference_in_changes_between_members_as_percent_of_their_mean_size": 30.8}}}]}